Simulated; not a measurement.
{"material": "amorphous Si₈₅La₁₅ oxide", "family": "silicate, aluminate and oxynitride glasses", "design": {"Al": 0, "Mg": 0, "Sr": 0, "La": 15, "Y": 0, "Sc": 0, "Ta": 0, "Ti": 0, "nitrogen": 0}, "nominal_atomic_percent": {"Si": 29.06, "La": 5.13, "O": 65.81}, "method": "One small cell of this glass, which a learned potential quenched from the melt. r²SCAN in the DFT code relaxed the atoms without spin, in a cell whose volume the potential had set, and HSE06 was run on the result. A gap lies between a cell's highest filled and lowest empty levels at Γ, so tail and defect states count. The formation energy is from the elements' crystals and O₂ and N₂ molecules, with no correction. The quench is many orders of magnitude faster than any real melt's, and the glass has no hydrogen or pores, so a deposited film may be denser or lighter. This composition may crystallise or unmix when it is really melted.", "check_against_measurements": "None of these values has been checked against measurements.", "atoms_in_the_cell": {"La": 4, "O": 52, "Si": 23}, "shows_crystalline_order": false, "formation_energy_ev_per_atom": -3.029, "r2scan_gap_ev": 4.456, "hse06_gap_ev": 5.611, "relaxation": {"converged": true, "steps": 10, "energy_change_ev": -0.143, "largest_force_left_ev_per_angstrom": 0.036}, "structure_from_the_learned_potential": {"cubic_cell_side_angstrom": 10.651, "positions_angstrom": {"La": [[4.705, 3.783, 0.423], [0.52, 4.353, 2.508], [9.317, 5.232, 6.11], [6.56, 6.339, 3.605]], "O": [[7.523, 1.536, 6.357], [10.032, 4.721, 0.544], [0.932, 3.379, 4.505], [7.969, 7.335, 5.417], [6.828, 7.015, 1.478], [6.752, 1.707, 3.961], [5.252, 5.75, 10.387], [5.565, 3.102, 6.029], [7.572, 0.15, 2.029], [10.194, 6.108, 3.967], [0.66, 7.469, 7.284], [2.0, 5.885, 8.912], [7.811, 5.74, 10.008], [0.343, 2.039, 9.309], [2.799, 4.516, 2.281], [5.412, 5.791, 6.228], [5.273, 8.216, 7.275], [2.121, 9.63, 6.649], [1.214, 9.88, 0.764], [5.302, 4.451, 2.832], [8.939, 1.301, 0.176], [2.449, 3.478, 9.67], [8.759, 3.42, 9.236], [8.803, 9.823, 6.245], [7.705, 4.031, 4.956], [1.208, 8.021, 4.711], [0.451, 7.752, 10.021], [9.364, 9.321, 0.72], [2.669, 0.806, 9.814], [3.83, 2.338, 3.176], [1.446, 4.046, 7.107], [2.312, 0.249, 2.869], [5.016, 1.904, 9.821], [9.492, 8.745, 3.883], [6.886, 10.112, 7.967], [7.073, 9.66, 4.303], [1.433, 1.97, 1.064], [10.26, 0.589, 2.306], [5.023, 7.673, 4.565], [9.028, 0.847, 8.282], [0.435, 7.704, 2.072], [3.599, 4.386, 4.944], [10.008, 5.708, 8.678], [3.625, 0.466, 5.07], [1.53, 1.513, 6.339], [3.812, 0.905, 7.551], [3.911, 4.328, 7.695], [5.042, 0.047, 2.907], [9.901, 3.115, 6.451], [6.531, 7.984, 9.592], [4.721, 9.871, 9.33], [3.09, 7.161, 6.357]], "Si": [[0.012, 7.642, 3.667], [4.615, 4.37, 6.229], [9.148, 4.886, 9.883], [3.714, 0.763, 3.506], [9.384, 1.921, 9.398], [0.634, 6.755, 8.767], [4.164, 0.733, 9.135], [6.582, 6.67, 10.573], [2.752, 0.467, 6.42], [0.784, 2.93, 6.044], [4.702, 7.3, 6.079], [5.863, 9.013, 8.553], [1.719, 2.051, 10.091], [0.187, 8.614, 0.72], [6.61, 0.218, 3.325], [1.783, 8.106, 6.235], [8.999, 0.155, 1.314], [8.315, 8.873, 5.022], [1.16, 0.489, 1.79], [6.955, 2.624, 5.298], [3.849, 3.958, 3.387], [2.425, 4.443, 8.299], [8.029, 0.265, 7.183]]}}, "structure_relaxed_by_dft": {"cubic_cell_side_angstrom": 10.651, "positions_angstrom": {"La": [[4.679, 3.777, 0.443], [0.51, 4.339, 2.513], [9.381, 5.129, 6.02], [6.479, 6.455, 3.59]], "O": [[7.485, 1.511, 6.394], [10.131, 4.696, 0.494], [0.67, 3.505, 4.642], [7.976, 7.343, 5.414], [6.796, 7.061, 1.47], [6.73, 1.707, 3.987], [5.337, 5.675, 10.362], [5.557, 3.116, 6.015], [7.658, 0.191, 2.082], [10.198, 6.117, 3.88], [0.653, 7.517, 7.319], [1.998, 5.894, 8.909], [7.9, 5.805, 10.083], [0.318, 2.102, 9.277], [2.769, 4.461, 2.317], [5.354, 5.801, 6.167], [5.207, 8.206, 7.292], [2.146, 9.633, 6.636], [1.265, 9.871, 0.713], [5.277, 4.496, 2.856], [9.009, 1.359, 0.222], [2.458, 3.485, 9.671], [8.701, 3.434, 9.283], [8.821, 9.834, 6.257], [7.753, 3.963, 4.978], [1.16, 8.019, 4.739], [0.427, 7.722, 10.041], [9.397, 9.356, 0.717], [2.61, 0.811, 9.656], [3.886, 2.326, 3.171], [1.428, 4.027, 7.134], [2.386, 0.237, 2.813], [4.98, 1.9, 9.81], [9.485, 8.77, 3.882], [6.856, 10.076, 7.953], [7.081, 9.659, 4.327], [1.494, 1.948, 1.007], [10.357, 0.58, 2.301], [4.94, 7.754, 4.586], [8.981, 0.809, 8.359], [0.453, 7.765, 2.079], [3.545, 4.322, 4.959], [10.02, 5.692, 8.641], [3.666, 0.422, 5.029], [1.573, 1.514, 6.278], [3.879, 0.9, 7.488], [3.905, 4.33, 7.696], [5.103, 0.033, 2.867], [9.864, 2.988, 6.658], [6.504, 7.968, 9.585], [4.691, 9.873, 9.331], [3.042, 7.142, 6.356]], "Si": [[10.642, 7.661, 3.657], [4.589, 4.37, 6.22], [9.188, 4.89, 9.879], [3.778, 0.746, 3.473], [9.364, 1.95, 9.398], [0.624, 6.751, 8.765], [4.153, 0.737, 9.092], [6.6, 6.674, 10.578], [2.794, 0.455, 6.383], [0.715, 2.882, 6.138], [4.648, 7.312, 6.081], [5.822, 8.998, 8.557], [1.705, 2.061, 10.031], [0.208, 8.633, 0.712], [6.651, 0.22, 3.345], [1.761, 8.115, 6.242], [9.066, 0.185, 1.331], [8.328, 8.869, 5.042], [1.236, 0.476, 1.738], [6.948, 2.6, 5.335], [3.858, 3.946, 3.404], [2.42, 4.449, 8.305], [8.021, 0.24, 7.209]]}}, "run_times": ["a learned potential's quench at 7 K/ps in LAMMPS, 4 melts to a run, 4 runs (398 to 400 atoms): 3,167 to 3,330 s each on 4 vCPUs (Intel Xeon).", "a learned potential's quench of 6 small cells in LAMMPS (79 atoms): 201 s on 4 vCPUs (AMD EPYC).", "r²SCAN relaxation, 6 runs (79 atoms): 29 to 82 s each on 16 vCPUs (AMD EPYC, Intel Xeon).", "r²SCAN single point, 6 runs (79 atoms): 8 to 13 s each on 16 vCPUs (AMD EPYC, Intel Xeon).", "HSE06 single point, 6 runs (79 atoms): 14 to 35 s each on 16 vCPUs (AMD EPYC, Intel Xeon)."]}